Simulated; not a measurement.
{"material": "P6₃/mmc Ta₄AlC₃(0001) on P6₃/mmc WS₂(0001)", "family": "metals on semiconductors and insulators", "design": {"substrate": "WS2", "film": "Ta4AlC3", "fit": 1}, "method": "One abrupt interface between two stoichiometric slabs in vacuum, at 0 K, with the film strained to the substrate. Indices are on the axes of each space group's standard setting. Each crystal was relaxed beforehand in r²SCAN+rVV10 in VASP. The learned potential PET-MAD ranked its faces and endings, and with D3 chose the arrangement, and but for magnetic metals and some other magnets set the film's thinning and inner displacements and each slab's far face, which DFT holds as they are. r²SCAN+rVV10 in our DFT code (PAW, 480 eV, dipole correction) relaxed up to 6 Å on each side of the interface, and the same atoms of each slab alone, for up to three pairs of endings. The values are those of the pair with the highest work of separation less the cost of its two cuts, which is the potential's less what the bare slabs gain in DFT. Band edges are those of the unstrained bulk crystals in HSE06, plus any spin–orbit shift from r²SCAN in VASP, lined up by the atoms' potentials in each slab's middle, and followed to the interface along any field there.", "check_against_measurements": {"summary": "The barriers were compared with published measurements on 249 pairs, whatever face was measured and with a pair's two barriers related by its measured gap, and were 0.45 eV off for electrons and 0.53 for holes (root mean square), with the largest misses on wide gaps. Their differences between two substrates under one metal beat predicting none, though for electrons only narrowly without the gaps of over 5 eV, but those between two metals on one substrate didn't: they were 0.44 eV off against 0.38, though 70% of those measured at 0.2 eV or more had the right sign. The works were compared with those of 62 pairs, mostly from liquid drops on ceramics or glass and then raised by 28% (the median by which the solid metals' calculated surface energies exceed their liquids' measured surface tensions), and were 0.76 J/m² too high on average, most of all on nitrides, SiC and diamond, and their differences were worse than predicting none (1.04 against 0.54 J/m²). The dipole is unchecked. Where two metals' barriers were calculated to differ by 0.65 eV or more, the measured difference was typically a third of that, so a ranking of metals is the calculation's, and may not hold in real contacts. The 25 electron barriers that were calculated at 0.6 eV or less, with 1.5 eV or more for holes, were 0.5 eV too low on average. About a fifth of the library was added after this comparison: most of its magnets, ordered alloys and semimetals, every crystal of over 24 atoms, and those with Pr, Nd or a noble gas. Eleven electron barriers with those metals, seven of them Cr's, were then 0.77 eV off, or 0.43 without Cr on BN, which was 2.2 eV too low. Three more were stopped unfinished.", "properties": {"electron barrier": {"bar": "missed, with an error in a change of substrate of 0.63 eV, against a bar of 0.40 and 1.31 for predicting no change", "least_change_taken_as_resolved": "0.65 eV"}, "hole barrier": {"bar": "missed, with an error in a change of substrate of 0.80 eV, against a bar of 0.40 and 1.71 for predicting no change", "least_change_taken_as_resolved": "0.8 eV"}}, "failed": {"a barrier's change between two metals on one substrate": "an error of 0.44 eV, against a bar of 0.40 and 0.38 for predicting no change", "work of separation": "an error in a change of 1.04 J/m², against a bar of 0.45 and 0.54 for predicting no change"}}, "known_limit": "Against measurements of liquid metals on crystals with a gap, this method's works of separation did worse than predicting no change. They are those of ideal, clean faces, and can be many times the measured ones, above all on diamond, SiC and nitrides.", "warnings": ["Nothing tests how far the two crystals would react in time, or whether this interface could be grown. Other faces, endings or oxygen contents can give very different values."], "caution": "Some of these results are doubtful; see the notes after them.", "substrate": {"formula": "WS2", "space_group": "P6_3/mmc", "lattice_lengths_A": [3.167, 3.167, 12.419], "face": "(0001)", "cells_in_the_ending": 1, "outer_planes_before_relaxing": "S, W at 1.6 Å", "on_the_relaxed_bare_face": "each element's outermost atom lies at a depth of 0.0 Å for S and 1.6 Å for W", "hse06_gap_eV": 1.5, "r2scan_rvv10_gap_without_spin_orbit_coupling_eV": 1.11, "spin_orbit_coupling_included": true, "bare_ionisation_energy_eV": 5.45, "bare_electron_affinity_eV": 3.95}, "film": {"formula": "Ta4AlC3", "space_group": "P6_3/mmc", "lattice_lengths_A": [3.118, 3.118, 24.13], "face": "(0001)", "cells_in_the_ending": 1, "outer_planes_before_relaxing": "Ta, C at 1.2 Å, Ta at 2.5 Å", "on_the_relaxed_bare_face": "each element's outermost atom lies at a depth of 0.0 Å for Ta, 1.1 Å for C and 9.7 Å for Al", "note": "The lattice lengths are the unstrained crystal's, and the bare levels the strained film's.", "bare_work_function_eV": 4.95}, "fit": "1 cell of Ta₄AlC₃(0001) on 1 of WS₂(0001), with [1-210] along [11-20], in 8.7 Å² and 20 atoms; the film is strained by +1.6% and +1.6% in the plane and −1.3% along its normal", "values": {"electron_barrier_eV": 0.53, "hole_barrier_eV": 0.97, "work_of_separation_J_per_m2": 2.13, "shortest_distance_across_A": 2.51, "interface_dipole_eV": 0.46}, "standard_errors": {}, "definitions": {"electron_barrier_eV": "The substrate's conduction edge less the Fermi level.", "hole_barrier_eV": "The Fermi level less the substrate's valence edge.", "work_of_separation_J_per_m2": "The energy to part the interface into two relaxed slabs, with the film still strained.", "shortest_distance_across_A": "The shortest distance between an atom of the substrate and one of the film.", "interface_dipole_eV": "How far joining raises the film's levels against the substrate's, from where a common vacuum level puts them."}, "search": ["the learned potential PET-MAD, with D3's dispersion, relaxed 32 placings of 2 pairs of endings, and has a work of separation of 2.60 J/m² for this one", "WS₂ ends, before relaxing and in one cell of its face, in S, W at 1.6 Å", "Ta₄AlC₃ ends, before relaxing and in one cell of its face, in Ta, C at 1.2 Å, Ta at 2.5 Å"], "other_endings": ["in the same DFT with Ta₄AlC₃ ending in Al, Ta at 2.2 Å, which ranks 1.06 J/m² behind: electron barrier 0.58 eV, hole barrier 0.92 eV, dipole −0.15 eV and work of separation 1.07 J/m², with a bare work function of 4.39 eV for Ta₄AlC₃ and Al–S nearest across (its joined cell's furthest atom, of Al, moved 0.09 Å; less sure, for a rearranged bare slab)"], "bonding": "shortest distance across 2.51 Å (Ta–S, the film's atom first); contacts within 1.17 times their covalent radii and 0.7 Å of both atoms' shortest: Ta–S 11.5 per nm² at 2.51 Å", "structure": {"cell_A": [[3.167, 0.0, 0.0], [-1.584, 2.743, 0.0], [0.0, 0.0, 48.0]], "symbols": "S W S S W S S W S S W S Al Ta C Ta C Ta C Ta", "substrate_atoms": 12, "positions_from_the_learned_potential_A": [[1.58, 0.91, 7.12], [-0.0, 1.83, 8.68], [1.58, 0.91, 10.24], [-0.0, 1.83, 13.3], [1.58, 0.91, 14.86], [-0.0, 1.83, 16.42], [1.58, 0.91, 19.51], [-0.0, 1.83, 21.07], [1.58, 0.91, 22.63], [-1.57, 2.72, 25.63], [0.02, 1.81, 27.19], [-1.57, 2.72, 28.77], [0.03, 1.81, 40.88], [-1.57, 2.73, 38.71], [1.6, 0.9, 37.54], [0.02, 1.81, 36.27], [-1.56, 2.73, 34.98], [1.6, 0.9, 33.65], [0.02, 1.82, 32.39], [-1.57, 2.73, 31.24]], "relaxed_positions_A": [[1.58, 0.91, 7.12], [-0.0, 1.83, 8.68], [1.58, 0.91, 10.24], [0.0, 1.83, 13.3], [1.58, 0.91, 14.86], [0.0, 1.83, 16.42], [1.58, 0.91, 19.51], [0.0, 1.83, 21.07], [1.58, 0.91, 22.63], [-1.57, 2.73, 25.66], [0.02, 1.81, 27.21], [-1.57, 2.73, 28.81], [0.02, 1.82, 40.98], [-1.58, 2.73, 38.81], [1.59, 0.9, 37.65], [0.01, 1.82, 36.37], [-1.57, 2.73, 35.07], [1.6, 0.9, 33.74], [0.02, 1.82, 32.46], [-1.57, 2.73, 31.32]], "largest_force_eV_per_A": 0.018}, "notes_on_the_results": {"warnings": ["The joined cell has rearranged, moving an atom of S in WS₂ by 1.8 Å, and another search could end elsewhere.", "Alone, the slab of WS₂ has rearranged, moving an atom of S by 1.8 Å, much as in the joined cell. Its bare levels are that slab's, and the work is measured against it."]}, "run_times": ["structure search with the learned potential PET-MAD and D3 (20 atoms): 68 s on 16 vCPUs (AMD EPYC).", "r²SCAN+rVV10 potentials and edges of a bulk crystal in our DFT code (6 atoms): 7 s on 16 vCPUs (AMD EPYC).", "HSE06 band edges of a bulk crystal in our DFT code (6 atoms): 10 s on 16 vCPUs (AMD EPYC).", "r²SCAN+rVV10 relaxation of a slab in our DFT code, 5 runs (8 to 20 atoms): 22 to 46 s each on 16 vCPUs (AMD EPYC, Intel Xeon).", "r²SCAN+rVV10 single point of a slab in our DFT code, 5 runs (8 to 20 atoms): 7 to 33 s each on 16 vCPUs (AMD EPYC, Intel Xeon)."]}